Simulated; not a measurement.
{"formula": "IrP2O7", "space_group": "P-1", "property": "altermagnetism and spin splitting", "method": {"name": "r²SCAN", "program": "dft", "known_error": "Its classing of a given order agreed with a second analysis for all 137 antiferromagnets in our tests, so it is as sure as the calculated order and structure."}, "notes": ["The values leave out spin–orbit coupling.", "The remaining notes are on the crystal's structure and ground state.", "The magnetic orders were compared without spin–orbit coupling, which is strong on Ir, and can change which is lowest.", "r²SCAN can choose the wrong magnetic order, or give one to a crystal that really has none."], "caution": "The crystal's structure or ground state is in some doubt; see the notes after the results.", "structure": {"cell": {"a": 4.772, "b": 6.853, "c": 8.067, "alpha": 91.36, "beta": 92.03, "gamma": 106.79}, "sites": [["Ir", "1a", 0, 0, 0], ["Ir", "1h", 0.5, 0.5, 0.5], ["P", "2i", 0.0327, 0.6398, 0.2632], ["P", "2i", 0.3871, 0.7545, 0.8085], ["O", "2i", 0.1389, 0.827, 0.1631], ["O", "2i", 0.1263, 0.327, 0.5817], ["O", "2i", 0.1866, 0.5327, 0.8535], ["O", "2i", 0.2086, 0.9063, 0.822], ["O", "2i", 0.2956, 0.561, 0.3021], ["O", "2i", 0.3621, 0.2166, 0.0613], ["O", "2i", 0.4686, 0.7489, 0.6286]], "relaxed_in": "r²SCAN", "starting_structure": "a guess, made by putting other elements into another crystal's structure, and relaxing or resizing it with learned potentials"}, "values": {"is_altermagnet": false, "largest_spin_moment_within_a_sphere_μB": 0.46}, "ground_state": {"method": "r²SCAN", "program": "dft", "energy_above_hull_meV_per_atom": 0, "magnetic_order": "antiferromagnetic"}, "notes_on_the_results": {"notes": ["In the calculated order, spins are opposed in all of the Ir1–Ir1 pairs at 4.77 Å and in all of the Ir2–Ir2 pairs at 4.77 Å. An element's sites are numbered as they come in the structure. The real crystal's pattern can be another.", "It isn't an altermagnet, since a translation takes one spin's atoms to the other's, which makes the two spins' bands the same at every k-point. None of the orders that were searched is one.", "The remaining notes are on the crystal's structure and ground state.", "Without a U, the gap in r²SCAN of a compound with moments on an open d shell can be several times too narrow."]}}